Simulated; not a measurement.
{"reaction": "Ru(CO)3 + Si2H6 → Ru(SiH3)2(CO)3", "what": "Oxidative addition in the gas: the metal inserts into the Si–SiH3 bond of Si2H6.", "about": "One reaction of two uncharged molecules in the gas. The first is a precursor for atomic layer or chemical vapour deposition, a fragment of one or the product of its earlier exchanges, and the other a co-reactant, etchant, by-product or radical that it may meet. Such reactions run where doses overlap, and are only analogues of those on a surface. The reaction was listed by rule, so the same pair may react faster in another way, and its molecules may never have been made. Each is taken as a monomer, though some, such as BH3 and many of Al's, dimerise. Formulas show which atoms are joined, and no multiple bonds.", "method": {"program": "PySCF 2.15.1, in Gaussian basis sets with density fitting. Elements beyond Kr have scalar-relativistic core potentials, and lighter ones no relativity.", "search": "The learned potential OrbMol-v2 searched each molecule's shapes, conformers and spins. It sought the path from random guesses with the bonds half made, and by drawing the free molecules together, and followed each saddle down on both sides. Isomers of one complex are taken to interconvert freely.", "structures": "The lowest few forms of each molecule and the lowest path's saddles were relaxed in ωB97X-D3(BJ), in def2-TZVP with def2-SVP on C and H. So were that path's intermediates, and the reactants' complex and the deepest one where the potential binds them by over 34 kJ/mol, in one whole spin. That functional also gave the harmonic vibrations (by finite differences), the dipoles, the Mayer bond orders and the Hirshfeld charges, whose free atoms are spherical, spin-restricted Hartree–Fock ones.", "energies": "Single points on those structures in def2-TZVPD, with no counterpoise correction. ωB97M-V is the main method, and each molecule has the spin that is lowest in it. Open shells are unrestricted, and so is a singlet saddle, pair's complex or molecule with a partly filled d shell, where ωB97X-D3(BJ) finds that lower. Those states were tested for stability only in that functional, from which the others start. The d⁰ molecules of Cr, Ru and Os were tested too, unless a doubt says otherwise, but are taken as open shells only where all four functionals prefer that by 8 kJ/mol or more, since exact exchange favours it. Other singlet molecules are restricted and untested. r²SCAN has no exact exchange, and usually puts barriers too low. Spin–orbit coupling is left out, but for the levels of free O, OH and halogen atoms, which are from separate first-order PBE0 runs in our DFT code.", "CCSD(T)": "On restricted Hartree–Fock orbitals with a frozen core, in def2-TZVPP, plus MP2's change on going to def2-QZVPP. It isn't extrapolated to a complete basis. Transition metals' outer s and p shells, and the d shells of Ga to Br and In to I, are correlated in these valence bases with no counterpoise correction, which overbinds their saddles and complexes (by up to 26 kJ/mol, or 39%, in a few tests in MP2).", "thermal_terms": "Ideal gases at 1 bar, of rigid rotors with unscaled harmonic vibrations, each in one conformer. The entropy of modes under about 100 cm⁻¹ is damped by Grimme's formula. All the methods share these terms.", "rates": "Transition-state theory from the free reactants over each saddle, with Eckart's tunnelling. That is in series with their meeting, as hard spheres 5 Å across, and with the products' parting, by detailed balance with such a meeting (or for a single product, with its falling apart at kT/h). They're forward rates, in the limit of high pressure, with any complex in a steady state. An error of 10 kJ/mol changes one eightfold at 300 °C. The shared entropies' error can be tenfold too, and isn't in the spread."}, "known_errors": ["Against measurements on small molecules, ωB97M-V missed three of our five marks. Its reaction enthalpies are off by 7 kJ/mol on average (8%) in 27 cases with no transition metal, which passed, and by 20 (24%) in 14 with one, which missed. Its 16 rates of abstraction are off threefold on average, which passed. Its 12 other rates are off twentyfold, and their changes between like cases by 106%, which missed. The worst are its only two of transition metals: Ti(NMe2)4 with NH3 is ten million times too slow, for no known reason, and Fe(CO)4 with H2, which changes spin, 20,000 times too fast. Its 20 activation energies are off by 7 kJ/mol (42%), which missed. In that order CCSD(T), which lacks that Ti case, is off by 6%, 16%, elevenfold, eightfold and 21%. Four more cases have no calculated rate. Nearly all the rates are of silanes and germanes, and none is of Mo, W, Ru, Rh or Ir, nor of an exchange between centres, a silylation, an addition to an oxo or a transfer of O.", "In 47 random cases with a rate, most of them small, a separate search from other random starts gave one over ten times higher in 1 (2%), by 300,000 times, and over ten times lower in 2.", "DFT refines only the potential's lowest saddle for a stage, unless that fails. "], "molecules": {"Ru(CO)3": {"spin": "singlet", "other_spins_over_it_kJ_mol": {"triplet": {"ωB97M-V": 24.8, "PW6B95-D3(BJ)": 34.9, "PBE0-D3(BJ)": 30.8, "r²SCAN-D4": 33.9}}, "charges_e": ["Ru +0.20"], "dipole_D": 2.7, "symmetry_number": 1}, "Si2H6": {"spin": "singlet", "reacting_bonds": ["Si–Si 2.33 Å, order 0.95"], "charges_e": ["Si +0.20"], "dipole_D": 0.0, "symmetry_number": 6}, "Ru(SiH3)2(CO)3": {"spin": "singlet", "reacting_bonds": ["Ru–Si 2.43 Å, order 0.80", "Ru–Si 2.33 Å, order 0.95"], "charges_e": ["Ru +0.17"], "dipole_D": 2.41, "symmetry_number": 1}}, "the_parted_bond_in_the_product": "Si–Si 3.16 Å, order 0.06", "reaction_enthalpy_at_298_K_kJ_mol": {"ωB97M-V": -211.9, "PW6B95-D3(BJ)": -195.0, "PBE0-D3(BJ)": -200.7, "r²SCAN-D4": -197.4, "CCSD(T)": -201.9, "range": "16.9 kJ/mol, 8% of their mean size", "signs": "agree"}, "of_which_zero_point_kJ_mol": 8.3, "reaction_entropy_at_298_K_J_mol_K": -163.3, "ωB97M-V_reaction_free_energy_at_1_bar_kJ_mol": {"100 °C": -150.4, "200 °C": -133.3, "300 °C": -116.2, "400 °C": -99.3}, "paths": [{"whole_spin": "singlet", "tries": 64, "path": "The lowest found. A lower one may exist.", "stages": [{"no_barrier": "On the potential the free reactants can fall together into the product with no barrier. ωB97X-D3(BJ) single points at 23 places on that approach, from +10 to -261 kJ/mol over those molecules in their lowest spins, show none over 4 kJ/mol, though one between two of them wouldn't show, and that functional and basis tend to bind more than ωB97M-V does."}]}], "rates": {"no_saddle": "The methods enter only by the reaction's free energy, so their agreement says nothing of the rate's error.", "°C": [100, 200, 300, 400], "log10_rate_constant_cm3_per_molecule_and_s": {"hard spheres": [-9.5, -9.4, -9.4, -9.4]}, "ωB97M-V_log10_chance_per_collision": [0.0, 0.0, 0.0, 0.0], "ωB97M-V_limited_at_300_°C_by": "the reactants' meeting, so this is only a ceiling, and the need to line up can make the real rate far lower"}, "doubts": ["A single product has to lose its energy in collisions, so at a reactor's low pressure the rate can be far lower, or the product may fall apart in another way."], "run_times": ["search over shapes, conformers and spins, with the learned potential OrbMol-v2, 3 runs (7 to 15 atoms): 16 to 63 s each on 4 vCPUs (AMD EPYC, Intel Xeon).", "ωB97X-D3(BJ) relaxations and vibrations, and single points in four functionals, in PySCF (7 atoms): 2,495 s on 16 vCPUs (Intel Xeon).", "ωB97X-D3(BJ) relaxations and vibrations, and single points in four functionals, in PySCF (8 atoms): 60 s on 4 vCPUs (AMD EPYC).", "ωB97X-D3(BJ) relaxations and vibrations, and single points in four functionals, in PySCF (15 atoms): 1,539 s on 8 vCPUs (AMD EPYC).", "search for a reaction's path, with the learned potential OrbMol-v2 (15 atoms): 480 s on 16 vCPUs (AMD EPYC).", "ωB97X-D3(BJ) single points along a path, in PySCF (15 atoms): 763 s on 8 vCPUs (AMD EPYC).", "CCSD(T) in a triple-zeta basis, and MP2 in that and a quadruple-zeta one, in PySCF (7 atoms): 1,041 s on 8 vCPUs (AMD EPYC).", "CCSD(T) in a triple-zeta basis, and MP2 in that and a quadruple-zeta one, in PySCF (8 atoms): 59 s on 4 vCPUs (AMD EPYC).", "CCSD(T) in a triple-zeta basis, and MP2 in that and a quadruple-zeta one, in PySCF (15 atoms): 2,903 s on 32 vCPUs (AMD EPYC)."]}